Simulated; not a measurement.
{"formula": "Ag2PoSe3", "space_group": "C2/c", "property": "orbital make-up of the electronic states", "method": {"name": "r²SCAN+rVV10, with Löwdin's projections of the states", "program": "our DFT code", "known_error": "In our tests on 61 crystals, our DFT code and VASP agreed within 0.05 eV on a centre and 1 point on a share nine times in ten, but another choice of orbitals often changes a share by 10 to 60% of itself, and typically moves a centre by 0.1 eV, or by 0.3 for an early metal's d and 0.7 for a metal's p."}, "notes": ["Our DFT code projects the states on free atoms' orbitals, made orthogonal by Löwdin's method, and our own script averages over energy, so counts and shares are approximate.", "A shell's centre is the mean energy of the middle 80% of its filled states, over all its element's atoms, and its marks are the means around their 10% and 90% points. Its count includes its share of the bonds, so a formally empty shell has one too.", "Energies are from the Fermi level, and states are counted down to −12 eV, or −17 for Po 6p and Se 4p. A shell may have gaps between its marks, so its centre is a mean and needn't be a level. Weight in a distant band can pull a mark far out, and the centre too.", "Densities of states are of both spins, and are converged to about 5%, except beside narrow peaks and in dips. Those at the Fermi level are averaged over about 0.1 eV, so beside a steep edge they take in its tail.", "The rest of the states lies in shells that aren't named, such as most elements' outer s, or in no orbital, as between the atoms. Most metals' empty p shells aren't projected on, so their neighbours' counts and shares take in part of that weight.", "These states are calculated without spin–orbit coupling, which would split Po 6p and Se 4p.", "The remaining notes are on the crystal's structure and ground state.", "Nearly all the compounds of Po from which the hull is built are copies of like elements' compounds, so a missing competing phase is likelier than usual.", "r²SCAN+rVV10 puts Cu's and Ag's filled d levels too high, so such a compound's gap is typically 0.6 to 1.1 eV too narrow, and can close."], "values": {"filled_shells": {"Ag 4d": {"electrons_per_atom": 9.8, "centre_eV": -3.85, "lower_mark_eV": -4.9, "upper_mark_eV": -2.5}, "Po 6p": {"electrons_per_atom": 3.2, "centre_eV": null, "lower_mark_eV": null, "upper_mark_eV": -1.7}, "Se 4p": {"electrons_per_atom": 4.6, "centre_eV": -3.25, "lower_mark_eV": -5.7, "upper_mark_eV": -0.9}}, "states_at_the_fermi_level_per_eV_per_atom": 0.14, "mean_states_per_eV_per_atom_in_ranges_from_the_fermi_level": {"−1.5 to 0 eV": 0.49, "−0.3 to 0 eV": 0.21, "0 to 0.3 eV": 0.2, "0 to 1.5 eV": 0.32}, "shares_at_the_fermi_level_percent": {"Se 4p": 53, "Po 6p": 24, "Ag 4d": 14, "the rest": 9}, "states_at_the_fermi_level_per_eV_per_atom_of_its_element": {"Ag 4d": 0.061, "Po 6p": 0.2, "Se 4p": 0.15}}, "structure": {"cell": {"a": 6.948, "b": 12.079, "c": 7.045, "beta": 109.69}, "sites": [["Ag", "4e", 0, 0.2457, 0.25], ["Ag", "4e", 0, 0.5883, 0.25], ["Po", "4e", 0, 0.9224, 0.25], ["Se", "4c", 0.25, 0.25, 0], ["Se", "8f", 0.239, 0.4151, 0.4908]], "relaxed_in": "r²SCAN+rVV10", "starting_structure": "a guess, made by putting other elements into another crystal's structure, with its cell estimated from like compounds, by learned potentials and a fit to DFT's volumes"}, "ground_state": {"method": "r²SCAN+rVV10", "program": "our DFT code", "energy_above_hull_meV_per_atom": 0, "magnetic_order": "none"}, "notes_on_the_results": {"notes": ["Part of Po 6p lies far down, among the s bands, which pull its lower mark down to −10.3 eV, and can pull its centre too, which comes out at −4.73 eV, so neither is given as a value.", "Within 1.5 eV of the Fermi level the density of states, per eV and atom and averaged over about 0.1 eV, is highest (0.67) at −1.10 eV. Within 1.5 eV of the Fermi level it is lowest (0.13) at +0.05 eV.", "The remaining notes are on the crystal's structure and ground state.", "The crystal's relaxation began in space group Cc with 12 atoms in the primitive cell, and ended within 0.03 Å of the higher symmetry of space group C2/c.", "Spin–orbit coupling takes the ground state's density of states at the Fermi level from 0.14 to 0.18 per eV per atom."]}, "run_times": {"this_property": ["Our DFT code, r²SCAN+rVV10 single point with density of states (12 atoms, 6×6×6 k-mesh, 1,440-point k-mesh for the density of states): 3.4 min on 16 vCPUs (Intel Xeon)."]}}